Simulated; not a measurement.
{"material": "amorphous Si₈₈La₆Ta₆ oxynitride with 22% N", "family": "silicate, aluminate and oxynitride glasses", "design": {"Al": 0, "Mg": 0, "Sr": 0, "La": 6, "Y": 0, "Sc": 0, "Ta": 6, "Ti": 0, "nitrogen": 22}, "nominal_atomic_percent": {"Si": 31.41, "La": 2.14, "Ta": 2.14, "O": 50.16, "N": 14.15}, "method": "One small cell of this glass, which a learned potential quenched from the melt. r²SCAN in the DFT code relaxed the atoms without spin, in a cell whose volume the potential had set, and HSE06 was run on the result. A gap lies between a cell's highest filled and lowest empty levels at Γ, so tail and defect states count. The formation energy is from the elements' crystals and O₂ and N₂ molecules, with no correction. The quench is many orders of magnitude faster than any real melt's, and the glass has no hydrogen or pores, so a deposited film may be denser or lighter. This composition may crystallise, unmix or lose nitrogen when it is really melted.", "check_against_measurements": "None of these values has been checked against measurements.", "atoms_in_the_cell": {"La": 2, "N": 12, "O": 40, "Si": 25, "Ta": 2}, "shows_crystalline_order": false, "formation_energy_ev_per_atom": -2.462, "r2scan_gap_ev": 1.943, "hse06_gap_ev": 2.901, "relaxation": {"converged": true, "steps": 7, "energy_change_ev": -0.128, "largest_force_left_ev_per_angstrom": 0.038}, "structure_from_the_learned_potential": {"cubic_cell_side_angstrom": 10.418, "positions_angstrom": {"La": [[6.205, 9.092, 1.41], [1.109, 5.275, 9.563]], "N": [[8.429, 4.881, 5.782], [7.899, 4.362, 2.232], [7.777, 0.085, 8.039], [5.252, 3.6, 0.983], [2.439, 4.006, 5.752], [1.8, 7.62, 9.915], [6.024, 6.816, 5.279], [7.513, 5.461, 0.04], [5.577, 4.034, 5.453], [2.473, 10.085, 8.692], [6.526, 5.281, 7.747], [10.09, 6.247, 1.061]], "O": [[4.011, 8.331, 3.939], [0.211, 3.671, 7.215], [8.984, 0.557, 5.608], [8.571, 1.812, 1.738], [9.393, 2.659, 4.009], [2.374, 9.984, 2.591], [3.698, 5.876, 10.368], [3.264, 6.387, 5.387], [5.404, 0.757, 1.141], [7.139, 9.142, 5.861], [3.965, 2.014, 9.746], [0.79, 1.647, 1.347], [6.508, 1.317, 5.999], [3.691, 4.46, 3.453], [0.055, 0.288, 3.486], [0.91, 1.711, 5.545], [2.342, 2.21, 7.759], [8.283, 2.768, 7.702], [4.279, 2.156, 4.694], [4.597, 0.355, 7.83], [9.125, 5.312, 8.43], [7.067, 8.545, 3.322], [0.56, 6.146, 5.939], [6.795, 2.298, 3.632], [1.929, 5.083, 1.644], [7.621, 7.601, 8.599], [1.667, 7.398, 2.828], [9.851, 8.868, 8.591], [4.441, 8.292, 9.262], [8.788, 7.307, 4.855], [9.835, 3.733, 0.411], [7.929, 9.376, 0.04], [4.07, 8.493, 6.625], [6.731, 2.104, 9.699], [0.401, 9.633, 0.974], [5.505, 5.946, 1.927], [2.314, 5.815, 7.808], [10.377, 5.497, 3.625], [3.744, 8.121, 1.352], [9.392, 1.446, 9.693]], "Si": [[8.93, 5.071, 0.986], [7.592, 0.171, 6.347], [6.586, 5.299, 6.102], [8.23, 9.071, 8.924], [5.895, 2.392, 4.989], [7.277, 7.938, 4.779], [9.623, 5.929, 5.028], [2.103, 5.642, 6.242], [0.76, 6.097, 2.329], [5.373, 2.04, 0.201], [3.328, 1.184, 8.519], [9.771, 2.12, 0.696], [3.934, 9.272, 8.023], [7.987, 1.605, 8.807], [0.93, 0.197, 2.151], [4.416, 7.515, 5.343], [10.031, 1.301, 4.665], [8.15, 2.835, 2.96], [9.014, 4.144, 7.239], [1.476, 2.851, 6.539], [2.9, 8.446, 2.752], [3.422, 7.469, 10.262], [6.524, 4.808, 1.268], [7.567, 5.97, 8.794], [3.921, 3.766, 4.914]], "Ta": [[0.947, 9.21, 9.626], [3.926, 4.875, 1.647]]}}, "structure_relaxed_by_dft": {"cubic_cell_side_angstrom": 10.418, "positions_angstrom": {"La": [[6.249, 9.14, 1.4], [1.086, 5.284, 9.534]], "N": [[8.441, 4.893, 5.798], [7.891, 4.368, 2.254], [7.807, 0.08, 8.032], [5.27, 3.603, 0.96], [2.437, 4.004, 5.751], [1.813, 7.619, 9.885], [6.023, 6.818, 5.287], [7.514, 5.49, 0.062], [5.578, 4.022, 5.464], [2.452, 10.075, 8.691], [6.523, 5.275, 7.766], [10.087, 6.256, 1.07]], "O": [[3.994, 8.33, 3.939], [0.224, 3.679, 7.225], [8.986, 0.538, 5.594], [8.539, 1.814, 1.751], [9.357, 2.651, 4.023], [2.383, 10.009, 2.595], [3.739, 5.908, 10.375], [3.259, 6.37, 5.374], [5.368, 0.78, 1.135], [7.151, 9.123, 5.884], [3.945, 2.026, 9.718], [0.776, 1.661, 1.358], [6.513, 1.31, 6.007], [3.746, 4.38, 3.443], [0.054, 0.285, 3.481], [0.897, 1.717, 5.53], [2.338, 2.183, 7.72], [8.306, 2.77, 7.723], [4.268, 2.132, 4.74], [4.582, 0.344, 7.823], [9.138, 5.314, 8.452], [7.031, 8.571, 3.341], [0.554, 6.149, 5.935], [6.753, 2.289, 3.627], [1.949, 5.081, 1.663], [7.631, 7.61, 8.609], [1.671, 7.415, 2.808], [9.872, 8.855, 8.574], [4.44, 8.311, 9.245], [8.778, 7.298, 4.819], [9.809, 3.732, 0.43], [7.979, 9.412, 0.039], [4.064, 8.483, 6.61], [6.722, 2.073, 9.681], [0.428, 9.648, 0.963], [5.497, 5.915, 1.969], [2.32, 5.81, 7.796], [10.38, 5.5, 3.61], [3.76, 8.155, 1.342], [9.395, 1.439, 9.719]], "Si": [[8.929, 5.076, 1.009], [7.602, 0.161, 6.342], [6.58, 5.295, 6.124], [8.255, 9.069, 8.932], [5.882, 2.382, 5.001], [7.272, 7.935, 4.776], [9.625, 5.931, 5.014], [2.088, 5.64, 6.238], [0.775, 6.1, 2.319], [5.361, 2.04, 0.178], [3.314, 1.169, 8.502], [9.744, 2.128, 0.722], [3.914, 9.267, 8.001], [8.002, 1.597, 8.812], [0.94, 0.209, 2.149], [4.414, 7.495, 5.328], [10.019, 1.304, 4.656], [8.116, 2.829, 2.974], [9.022, 4.153, 7.253], [1.463, 2.853, 6.523], [2.904, 8.464, 2.739], [3.442, 7.486, 10.261], [6.532, 4.795, 1.268], [7.566, 5.974, 8.799], [3.926, 3.75, 4.931]], "Ta": [[0.944, 9.206, 9.622], [3.939, 4.868, 1.657]]}}, "run_times": ["a learned potential's quench at 7 K/ps in LAMMPS, 4 melts to a run, 4 runs (398 to 403 atoms): 4,111 to 5,719 s each on 4 vCPUs (AMD EPYC).", "a learned potential's quench of 6 small cells in LAMMPS (79 atoms): 276 s on 4 vCPUs (AMD EPYC).", "r²SCAN relaxation, 6 runs (78 to 81 atoms): 21 to 45 s each on 16 vCPUs (AMD EPYC).", "r²SCAN single point, 6 runs (78 to 81 atoms): 6 to 11 s each on 16 vCPUs (AMD EPYC, Intel Xeon).", "HSE06 single point, 6 runs (78 to 81 atoms): 13 to 24 s each on 16 vCPUs (AMD EPYC)."]}